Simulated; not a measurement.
{"material": "Pca2₁ CoAsS(010) on P4/nmm PbClF(001)", "family": "junctions of semiconductors and insulators", "design": {"substrate": "PbClF", "film": "CoAsS", "fit": 1}, "method": "One abrupt interface between two stoichiometric slabs in vacuum, at 0 K, with the film strained to the substrate. Indices are on the axes of each space group's standard setting. Each crystal was relaxed beforehand in r²SCAN+rVV10 in VASP. The learned potential PET-MAD ranked its faces and endings, and with D3 chose the arrangement, and but for magnetic metals and some other magnets set the film's thinning and inner displacements and each slab's far face, which DFT holds as they are. r²SCAN+rVV10 in our DFT code (PAW, 480 eV, dipole correction) relaxed up to 6 Å on each side of the interface, and the same atoms of each slab alone, for up to three pairs of endings. The values are those of the pair with the highest work of separation less the cost of its two cuts, which is the potential's less what the bare slabs gain in DFT. Band edges are those of the unstrained bulk crystals in HSE06, plus any spin–orbit shift, lined up by the atoms' potentials in each slab's middle, and followed to the interface along any field there. The spin–orbit shifts of PbClF are HSE06's own, on that build. They're how far the whole zone's edges move, against the mean potential, when the coupling is turned on. The spin–orbit shifts of CoAsS are from r²SCAN in VASP.", "check_against_measurements": {"summary": "The valence offsets were compared with published measurements on 103 pairs, whatever face was measured, and the conduction offsets on 40, many of them derived from measured gaps. They were 0.91 and 0.93 eV off (root mean square). Half of the valence offsets were within 0.38 eV, but 19 missed by over 1 eV, and the worst by 3.9 eV. Sorted afterwards, those with a face that is said to be made neutral by a partly filled plane, or with a warning of a field, did no better than predicting no change, and those with a gap of over 6 eV were about 1.2 eV off. The work and the dipole are unchecked. About a fifth of the library was added after this comparison: most of its magnets, ordered alloys and semimetals, every crystal of over 24 atoms, and those with Pr, Nd or a noble gas.", "properties": {"valence offset": {"bar": "missed, with a mean error in a change of 0.92 eV, against a bar of 0.35 and 1.76 for predicting no change", "least_change_taken_as_resolved": "0.95 eV"}, "conduction offset": {"bar": "missed, with a mean error in a change of 0.70 eV, against a bar of 0.35 and 1.42 for predicting no change", "least_change_taken_as_resolved": "0.95 eV"}}}, "warnings": ["Nothing tests how far the two crystals would react in time, or whether this interface could be grown. Other faces, endings or oxygen contents can give very different values."], "caution": "Some of these results are doubtful; see the notes after them.", "substrate": {"formula": "PbClF", "space_group": "P4/nmm", "lattice_lengths_A": [4.088, 4.088, 7.194], "face": "(001)", "cells_in_the_ending": 1, "outer_planes_before_relaxing": "Cl, Pb at 1.0 Å, F₂ at 2.5 Å", "on_the_relaxed_bare_face": "each element's outermost atom lies at a depth of 0.0 Å for Cl, 1.1 Å for Pb and 2.6 Å for F", "hse06_gap_eV": 4.19, "r2scan_rvv10_gap_without_spin_orbit_coupling_eV": 3.88, "spin_orbit_coupling_included": true, "bare_ionisation_energy_eV": 8.15, "bare_electron_affinity_eV": 3.96}, "film": {"formula": "CoAsS", "space_group": "Pca2_1", "lattice_lengths_A": [5.544, 5.55, 5.539], "face": "(010)", "cells_in_the_ending": 1, "outer_planes_before_relaxing": "S₂, Co₂ at 0.6 Å, As₂ at 1.3 Å, As₂ at 2.8 Å", "on_the_relaxed_bare_face": "each element's outermost atom lies at a depth of 0.0 Å for S, 0.6 Å for Co and 1.1 Å for As", "note": "The lattice lengths are the unstrained crystal's, and the bare levels the strained film's.", "hse06_gap_eV": 1.74, "r2scan_rvv10_gap_without_spin_orbit_coupling_eV": 1.12, "spin_orbit_coupling_included": true, "bare_ionisation_energy_eV": 6.1, "bare_electron_affinity_eV": 4.36}, "fit": "1 cell of CoAsS(010) on 2 of PbClF(001), with [100] along [110], in 33.4 Å² and 84 atoms; the film is strained by +4.4% and +4.3% in the plane and −1.4% along its normal", "values": {"valence_offset_eV": 2.33, "conduction_offset_eV": -0.12, "work_of_separation_J_per_m2": 0.84, "shortest_distance_across_A": 2.43, "interface_dipole_eV": 0.28, "alignment": "between types I and II, as the two conduction edges are nearly level"}, "standard_errors": {}, "definitions": {"valence_offset_eV": "The film's valence edge less the substrate's.", "conduction_offset_eV": "The film's conduction edge less the substrate's.", "work_of_separation_J_per_m2": "The energy to part the interface into two relaxed slabs, with the film still strained.", "shortest_distance_across_A": "The shortest distance between an atom of the substrate and one of the film.", "interface_dipole_eV": "How far joining raises the film's levels against the substrate's, from where a common vacuum level puts them."}, "search": ["the learned potential PET-MAD, with D3's dispersion, relaxed 32 placings, and has a work of separation of 0.82 J/m² for this one", "PbClF ends, before relaxing and in one cell of its face, in Cl, Pb at 1.0 Å, F₂ at 2.5 Å", "CoAsS ends, before relaxing and in one cell of its face, in S₂, Co₂ at 0.6 Å, As₂ at 1.3 Å, As₂ at 2.8 Å"], "other_endings": [], "bonding": "shortest distance across 2.43 Å (Co–Cl, the film's atom first); contacts within 1.17 times their covalent radii and 0.7 Å of both atoms' shortest: Co–Cl 6.0 per nm² at 2.43 Å", "structure": {"cell_A": [[4.088, 4.088, 0.0], [-4.088, 4.088, 0.0], [0.0, 0.0, 56.0]], "symbols": "Cl Pb F F Pb Cl Cl Pb F F Pb Cl Cl Pb F F Pb Cl Cl Pb F F Pb Cl Cl Pb F F Pb Cl Cl Pb F F Pb Cl S S Co Co As As As As Co Co S S S S Co Co As As As As Co Co S S S S Co Co As As As As Co Co S S S S Co Co As As As As Co Co S S", "substrate_atoms": 36, "positions_from_the_learned_potential_A": [[-2.04, 4.09, 7.16], [-0.01, 2.04, 8.24], [0.0, 0.01, 9.74], [2.05, 2.05, 9.74], [-2.04, 4.09, 11.22], [0.0, 2.04, 12.29], [-2.04, 4.09, 14.43], [0.0, 2.04, 15.48], [0.0, 0.0, 16.96], [2.04, 2.04, 16.96], [-2.04, 4.09, 18.44], [0.0, 2.04, 19.48], [-2.04, 4.09, 21.62], [0.0, 2.05, 22.68], [0.0, 8.17, 24.17], [2.04, 2.05, 24.18], [-2.06, 4.06, 25.67], [0.22, 2.24, 26.81], [2.05, 4.09, 7.16], [-0.01, 6.12, 8.24], [0.0, 4.09, 9.74], [-2.04, 2.05, 9.74], [2.04, 4.09, 11.22], [0.0, 6.13, 12.29], [2.04, 4.09, 14.43], [0.0, 6.13, 15.48], [0.0, 4.09, 16.96], [2.04, 6.13, 16.96], [2.04, 4.09, 18.44], [0.0, 6.13, 19.48], [2.04, 4.09, 21.62], [-0.02, 6.12, 22.68], [-0.01, 4.09, 24.18], [2.04, 6.13, 24.16], [2.07, 4.1, 25.67], [-0.2, 5.91, 26.8], [-0.27, 5.31, 48.84], [0.82, 2.31, 48.84], [1.65, 4.31, 48.24], [-2.27, 4.49, 48.24], [-0.28, 7.41, 47.77], [-1.27, 2.32, 47.77], [0.75, 4.39, 46.17], [-2.34, 5.38, 46.17], [-0.28, 6.47, 45.52], [-0.33, 2.32, 45.52], [2.73, 4.39, 44.94], [-2.35, 3.4, 44.94], [-0.31, 5.47, 43.49], [0.66, 2.35, 43.49], [1.73, 4.38, 42.9], [-2.33, 4.4, 42.9], [-0.29, 7.41, 42.2], [-1.27, 2.34, 42.2], [0.77, 4.38, 40.75], [-2.34, 5.36, 40.75], [-0.29, 6.45, 40.06], [-0.32, 2.34, 40.06], [2.71, 4.4, 39.47], [-2.35, 3.42, 39.47], [-0.31, 5.47, 38.02], [0.66, 2.35, 38.02], [1.73, 4.38, 37.43], [-2.33, 4.4, 37.43], [-0.29, 7.41, 36.73], [-1.27, 2.34, 36.73], [0.77, 4.38, 35.28], [-2.34, 5.36, 35.28], [-0.29, 6.45, 34.58], [-0.32, 2.34, 34.58], [2.71, 4.4, 34.0], [-2.35, 3.42, 34.0], [-0.3, 5.45, 32.54], [0.68, 2.35, 32.54], [1.72, 4.37, 31.95], [-2.32, 4.42, 31.95], [-0.29, 7.4, 31.29], [-1.27, 2.34, 31.29], [0.76, 4.38, 29.78], [-2.33, 5.37, 29.78], [-0.27, 6.51, 29.16], [-0.38, 2.31, 29.16], [2.76, 4.37, 28.62], [-2.32, 3.37, 28.62]], "relaxed_positions_A": [[-2.04, 4.09, 7.16], [-0.01, 2.04, 8.24], [0.0, 0.01, 9.74], [2.05, 2.05, 9.74], [-2.04, 4.09, 11.22], [0.0, 2.04, 12.29], [-2.04, 4.09, 14.43], [0.0, 2.04, 15.48], [0.0, 0.0, 16.96], [2.04, 2.04, 16.96], [-2.04, 4.09, 18.44], [0.0, 2.04, 19.48], [-2.04, 4.09, 21.62], [0.0, 2.05, 22.67], [-0.0, 8.18, 24.15], [2.04, 2.06, 24.17], [-2.06, 4.06, 25.63], [0.24, 2.25, 26.81], [2.05, 4.09, 7.16], [-0.01, 6.12, 8.24], [0.0, 4.09, 9.74], [-2.04, 2.05, 9.74], [2.04, 4.09, 11.22], [0.0, 6.13, 12.29], [2.04, 4.09, 14.43], [0.0, 6.13, 15.48], [0.0, 4.09, 16.96], [2.04, 6.13, 16.96], [2.04, 4.09, 18.44], [0.0, 6.13, 19.48], [2.04, 4.09, 21.62], [-0.01, 6.13, 22.67], [-0.01, 4.09, 24.17], [2.04, 6.14, 24.15], [2.07, 4.1, 25.63], [-0.2, 5.89, 26.81], [-0.27, 5.31, 48.86], [0.82, 2.31, 48.86], [1.65, 4.32, 48.26], [-2.27, 4.49, 48.26], [-0.28, 7.41, 47.79], [-1.27, 2.33, 47.79], [0.75, 4.39, 46.19], [-2.34, 5.38, 46.19], [-0.28, 6.47, 45.54], [-0.34, 2.33, 45.54], [2.73, 4.4, 44.97], [-2.35, 3.4, 44.96], [-0.31, 5.47, 43.51], [0.66, 2.35, 43.51], [1.72, 4.38, 42.92], [-2.33, 4.4, 42.92], [-0.3, 7.41, 42.22], [-1.27, 2.34, 42.22], [0.77, 4.39, 40.77], [-2.34, 5.36, 40.77], [-0.29, 6.45, 40.08], [-0.32, 2.34, 40.08], [2.71, 4.4, 39.49], [-2.35, 3.42, 39.49], [-0.31, 5.47, 38.04], [0.66, 2.35, 38.04], [1.72, 4.38, 37.45], [-2.33, 4.4, 37.45], [-0.3, 7.41, 36.75], [-1.27, 2.34, 36.75], [0.77, 4.39, 35.3], [-2.34, 5.36, 35.3], [-0.29, 6.45, 34.61], [-0.32, 2.34, 34.6], [2.71, 4.4, 34.02], [-2.35, 3.42, 34.02], [-0.3, 5.46, 32.55], [0.67, 2.35, 32.55], [1.72, 4.37, 31.95], [-2.33, 4.41, 31.95], [-0.3, 7.4, 31.28], [-1.27, 2.34, 31.28], [0.76, 4.37, 29.77], [-2.33, 5.37, 29.77], [-0.27, 6.5, 29.16], [-0.37, 2.31, 29.16], [2.76, 4.36, 28.61], [-2.32, 3.37, 28.61]], "largest_force_eV_per_A": 0.055}, "notes_on_the_results": {"warnings": ["The comparison with measurements had no search of the whole zone, and took every spin–orbit shift from r²SCAN, so it doesn't test how the edges of PbClF and CoAsS are found here."]}, "run_times": ["structure search with the learned potential PET-MAD and D3 (84 atoms): 164 s on 16 vCPUs (Intel Xeon).", "r²SCAN+rVV10 potentials and edges of a bulk crystal in our DFT code, 2 runs (6 to 12 atoms): 6 to 11 s each on 16 vCPUs (AMD EPYC, Intel Xeon).", "HSE06 band edges of a bulk crystal in our DFT code, 2 runs (6 to 12 atoms): 7 to 16 s each on 16 vCPUs (AMD EPYC).", "r²SCAN+rVV10 relaxation of a slab in our DFT code, 3 runs (36 to 84 atoms): 87 to 641 s each on 16 vCPUs (Intel Xeon).", "r²SCAN+rVV10 single point of a slab in our DFT code, 3 runs (36 to 84 atoms): 34 to 146 s each on 16 vCPUs (Intel Xeon).", "HSE06 band edges of PbClF, at listed points and over the zone, in our DFT code (6 atoms): 9 s on 16 vCPUs (AMD EPYC).", "HSE06 band edges of PbClF over the zone, without and with spin–orbit coupling, each started from r²SCAN, in our DFT code (6 atoms): 44 s on 16 vCPUs (Intel Xeon).", "HSE06 band edges of CoAsS, at listed points and over the zone, in our DFT code (12 atoms): 25 s on 16 vCPUs (Intel Xeon)."]}